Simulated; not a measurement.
{"property": "ideal tensile strength", "host": "PtAl2", "host_structure": "fluorite-type", "load": "tension along [1 0 0]", "hydrostatic_pressure_GPa": -2, "series": ["The ideal strength of fluorite-type PtAl2 in tension along [1 0 0], by pressure"], "definition": "The crystal is stretched along [1 0 0], which is z, with its atoms and the other five stresses relaxed. The x axis is along [0 1 0]. The pressure, which is negative in tension, is applied first and kept. Strains are from that state, and stresses are beyond it. The ideal strength is the first peak of the true stress against the engineering strain, along a path that keeps the cell's periodicity and the symmetry that the load leaves. It is an upper bound for a crystal with no defects, and real ones usually fail far below it.", "method": "r²SCAN, PBEsol and RPBE each relaxed the crystal and followed its own path, in VASP 6.6.1 (a patched build), in a cell of 3 atoms with 2,744 k-points and Methfessel–Paxton smearing of 0.2 eV. All values are from plane waves to 600 eV and the PAW datasets Pt_sv_GW and Al. Stresses were corrected for the basis's Pulay stress. An optimiser of ours relaxed whatever the load's symmetry leaves free, until what was left should change the stress by about 1% or 0.02 GPa, though a point, even the peak, can be some 6% high where the crystal is about to give way. The highest point was then nudged, within that symmetry, and relaxed again more tightly. A fall of under 2% or 0.12 GPa isn't counted as a peak. The peak is the highest calculated point, so its strain can be off by half a step, and its stress can be about 2% low. The runs had no spin, and at the highest stress a start from parallel moments found no lower state. r²SCAN's path was tested near its highest stress, and further back if it was unstable there. The test took the phonons by finite displacements (Phonopy), at the 8 wavevectors of a supercell of 24 atoms with 216 k-points, and long waves in every direction from the elastic constants under that stress. It misses instabilities at other wavevectors, and any that has healed by that strain. Wavevectors are in the conventional cell's reciprocal vectors. A long wave's stiffness isn't given where a phonon at Γ is imaginary. There is no spin–orbit coupling, zero-point motion or temperature.", "known_errors": "Values of this sort haven't been checked against measurements. In a sample of cases, a finer k-mesh with less smearing moved most peaks by under 1%, but several metals' by up to 7%. Where a curve pauses, the mesh can also decide whether that pause counts as the first peak, and so change the value severalfold. Single points in a second code, our DFT code, on the same structures gave most peak stresses within 2%, and all over 1 GPa within 6%. A metal's first slope is less certain than its peak. ", "peak_stress_GPa": {"r2SCAN": 36.7, "PBEsol": 35.9, "RPBE": 30.2}, "agreement": "The methods span 6.5 GPa, or 19% of their mean size.", "strain_at_the_peak_percent": {"r2SCAN": 52.5, "PBEsol": 52.5, "RPBE": 52.5}, "how_the_path_ends": {"r2SCAN, PBEsol and RPBE": "The stress passes through a smooth peak."}, "earlier_instability": "In r²SCAN the path becomes unstable at about 9.4% strain and 7.66 GPa, which is 21% of its highest stress, by a long elastic wave that runs along about (1, 0, 0) in x, y and z and moves the atoms along (0, 1, 0). Beyond that the crystal would leave this path. It may fail there, or turn into a less symmetric form that carries more, which wasn't followed.", "unstrained_crystal": {"space_group": "Fm-3m (225)", "conventional_cell_to_which_the_indices_refer": {"r2SCAN": {"a_ang": 5.928}, "PBEsol": {"a_ang": 5.926}, "RPBE": {"a_ang": 6.01}}, "structure_r2SCAN": {"cell_ang": [[2.964, 2.964, 0.0], [0.0, 2.964, 2.964], [2.964, 0.0, 2.964]], "atoms_ang": ["Pt 0.000 0.000 0.000", "Al 1.482 1.482 1.482", "Al 4.446 4.446 4.446"]}}, "path_r2SCAN": {"columns": ["strain_percent", "stress_GPa", "enthalpy_meV_per_atom", "volume_change_percent", "strain_along_x_percent", "strain_along_y_percent", "the_Al–Al_bond_that_stretches_most_ang"], "rows": ["0.0 | 0.0 | 0.0 | 0.0 | 0.0 | 0.0 | 2.964", "1.0 | 0.94 | 0.5 | 0.2 | -0.4 | -0.4 | 2.993", "2.5 | 2.27 | 3.1 | 0.6 | -0.9 | -0.9 | 3.038", "5.0 | 4.37 | 11.8 | 1.1 | -1.9 | -1.9 | 3.112", "7.5 | 6.3 | 25.6 | 1.6 | -2.8 | -2.8 | 3.186", "10.0 | 8.12 | 43.9 | 2.1 | -3.6 | -3.6 | 3.26", "12.5 | 9.84 | 66.2 | 2.5 | -4.5 | -4.5 | 3.334", "15.0 | 11.9 | 92.8 | 3.0 | -5.4 | -5.4 | 3.408", "17.5 | 13.8 | 123.7 | 3.5 | -6.2 | -6.2 | 3.482", "20.0 | 16.0 | 158.9 | 4.0 | -6.9 | -6.9 | 3.557", "22.5 | 18.3 | 198.9 | 4.7 | -7.5 | -7.5 | 3.631", "25.0 | 20.9 | 244.0 | 5.5 | -8.1 | -8.1 | 3.705", "27.5 | 23.1 | 294.1 | 6.4 | -8.6 | -8.6 | 3.779", "30.0 | 25.3 | 348.5 | 7.3 | -9.1 | -9.1 | 3.853", "32.5 | 27.6 | 407.3 | 8.4 | -9.6 | -9.6 | 3.927", "35.0 | 29.8 | 470.7 | 9.8 | -9.8 | -9.8 | 4.001", "37.5 | 31.6 | 538.0 | 11.0 | -10.2 | -10.2 | 4.075", "40.0 | 33.1 | 608.4 | 12.2 | -10.5 | -10.5 | 4.149", "42.5 | 34.4 | 681.5 | 13.5 | -10.8 | -10.8 | 4.223", "45.0 | 35.3 | 756.5 | 14.8 | -11.0 | -11.0 | 4.297", "47.5 | 36.0 | 832.9 | 16.2 | -11.3 | -11.3 | 4.372", "50.0 | 36.5 | 910.1 | 17.5 | -11.5 | -11.5 | 4.446", "52.5 | 36.7 | 987.6 | 18.9 | -11.7 | -11.7 | 4.52", "55.0 | 36.7 | 1065.1 | 20.3 | -11.9 | -11.9 | 4.594", "57.5 | 36.4 | 1141.9 | 21.8 | -12.1 | -12.1 | 4.668", "60.0 | 35.9 | 1217.5 | 23.1 | -12.3 | -12.3 | 4.742"]}, "tests_of_stability_r2SCAN": {"columns": ["strain_percent", "lowest_phonon", "stiffness_of_the_softest_long_wave_GPa"], "rows": ["7.5 | 1.53 THz at q = (0.5, 0.5, -0.5) | 11.9", "10.0 | 1.05 THz at q = (0.5, 0.5, -0.5) | -4.0", "12.5 | 0.61i THz at q = (0.5, 0.5, -0.5) | -14.0", "20.0 | 1.80i THz at q = (0.5, 0.5, -0.5) | -34.5", "30.0 | 2.06i THz at q = (0.5, 0.5, -0.5) | -58.6", "45.0 | 5.02i THz at q = (1, 0, 0) | –"]}, "path_PBEsol_strain_percent_and_stress_GPa": "0.0 0.01; 1.0 0.91; 2.5 2.17; 5.0 4.16; 7.5 6.01; 10.0 7.69; 12.5 9.34; 15.0 11.3; 17.5 13.3; 20.0 15.3; 22.5 17.6; 25.0 20.1; 27.5 22.3; 30.0 24.5; 32.5 26.8; 35.0 28.9; 37.5 30.8; 40.0 32.3; 42.5 33.6; 45.0 34.5; 47.5 35.2; 50.0 35.7; 52.5 35.9; 55.0 35.9; 57.5 35.6; 60.0 35.0", "path_RPBE_strain_percent_and_stress_GPa": "0.0 -0.02; 1.0 0.79; 2.5 1.89; 5.0 3.61; 7.5 5.24; 10.0 6.73; 12.5 8.25; 15.0 10.0; 17.5 11.7; 20.0 13.5; 22.5 15.5; 25.0 17.6; 27.5 19.5; 30.0 21.2; 32.5 23.1; 35.0 24.9; 37.5 26.4; 40.0 27.7; 42.5 28.7; 45.0 29.4; 47.5 29.9; 50.0 30.2; 52.5 30.2; 55.0 30.0; 57.5 29.6; 60.0 29.1", "at_the_highest_stress_r2SCAN": {"space_group": "I4/mmm (139)", "stresses_xx_yy_zz_yz_xz_xy_GPa_tension_positive": [-0.01, -0.01, 36.7, 0.0, 0.0, 0.0], "bonds_in_the_cell_with_their_lengths_unstrained_and_here_ang": ["2 Al–Al: 2.96 to 4.52", "8 Pt–Al: 2.57 to 2.92", "4 Al–Al: 2.96 to 2.62"], "structure": {"cell_ang": [[2.617, 2.617, 0.0], [0.0, 2.617, 4.52], [2.617, 0.0, 4.52]], "atoms_ang": ["Pt 0.000 0.000 0.000", "Al 1.308 1.308 2.260", "Al 3.925 3.925 6.780"]}}, "run_times": ["r²SCAN relaxation of the crystal, in VASP, 2 runs (3 atoms): 96 to 270 s each on 16 vCPUs (AMD EPYC, Intel Xeon).", "r²SCAN relaxations along the path, in VASP, 2 runs (3 atoms): 544 to 1,253 s each on 16 vCPUs (AMD EPYC).", "r²SCAN single point at the peak, and a trial of moments, in VASP (3 atoms): 250 s on 16 vCPUs (AMD EPYC).", "r²SCAN phonons and stiffness of the unstrained crystal, in VASP (24 atoms): 1,418 s on 32 vCPUs (AMD EPYC).", "r²SCAN phonons and stiffness of the strained crystal, in VASP, 6 runs (24 atoms): 1,426 to 2,234 s each on 32 vCPUs (AMD EPYC).", "PBEsol relaxation of the crystal, in VASP (3 atoms): 26 s on 16 vCPUs (Intel Xeon).", "PBEsol relaxations along the path, in VASP (3 atoms): 732 s on 16 vCPUs (AMD EPYC).", "RPBE relaxation of the crystal, in VASP (3 atoms): 38 s on 16 vCPUs (Intel Xeon).", "RPBE relaxations along the path, in VASP (3 atoms): 528 s on 16 vCPUs (Intel Xeon)."]}